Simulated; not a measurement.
{"material": "Fm-3m LuS(100) on P-4m2 AlInAs₂(001) [zincblende (100)]", "family": "metals on semiconductors and insulators", "design": {"substrate": "AlInAs2", "film": "LuS", "fit": 1}, "method": "One abrupt interface between two stoichiometric slabs in vacuum, at 0 K, with the film strained to the substrate. Indices are on the axes of each space group's standard setting. Each crystal was relaxed beforehand in r²SCAN+rVV10 in VASP. The learned potential PET-MAD ranked its faces and endings, and with D3 chose the arrangement, and but for magnetic metals and some other magnets set the film's thinning and inner displacements and each slab's far face, which DFT holds as they are. r²SCAN+rVV10 in our DFT code (PAW, 480 eV, dipole correction) relaxed up to 6 Å on each side of the interface, and the same atoms of each slab alone, for up to three pairs of endings. The values are those of the pair with the highest work of separation less the cost of its two cuts, which is the potential's less what the bare slabs gain in DFT. Band edges are those of the unstrained bulk crystals in HSE06, plus any spin–orbit shift from r²SCAN in VASP, lined up by the atoms' potentials in each slab's middle, and followed to the interface along any field there.", "check_against_measurements": {"summary": "The barriers were compared with published measurements on 249 pairs, whatever face was measured and with a pair's two barriers related by its measured gap, and were 0.45 eV off for electrons and 0.53 for holes (root mean square), with the largest misses on wide gaps. Their differences between two substrates under one metal beat predicting none, though for electrons only narrowly without the gaps of over 5 eV, but those between two metals on one substrate didn't: they were 0.44 eV off against 0.38, though 70% of those measured at 0.2 eV or more had the right sign. The works were compared with those of 62 pairs, mostly from liquid drops on ceramics or glass and then raised by 28% (the median by which the solid metals' calculated surface energies exceed their liquids' measured surface tensions), and were 0.76 J/m² too high on average, most of all on nitrides, SiC and diamond, and their differences were worse than predicting none (1.04 against 0.54 J/m²). The dipole is unchecked. Where two metals' barriers were calculated to differ by 0.65 eV or more, the measured difference was typically a third of that, so a ranking of metals is the calculation's, and may not hold in real contacts. The 25 electron barriers that were calculated at 0.6 eV or less, with 1.5 eV or more for holes, were 0.5 eV too low on average. About a fifth of the library was added after this comparison: most of its magnets, ordered alloys and semimetals, every crystal of over 24 atoms, and those with Pr, Nd or a noble gas. Eleven electron barriers with those metals, seven of them Cr's, were then 0.77 eV off, or 0.43 without Cr on BN, which was 2.2 eV too low. Three more were stopped unfinished.", "properties": {"electron barrier": {"bar": "missed, with an error in a change of substrate of 0.63 eV, against a bar of 0.40 and 1.31 for predicting no change", "least_change_taken_as_resolved": "0.65 eV"}, "hole barrier": {"bar": "missed, with an error in a change of substrate of 0.80 eV, against a bar of 0.40 and 1.71 for predicting no change", "least_change_taken_as_resolved": "0.8 eV"}}, "failed": {"a barrier's change between two metals on one substrate": "an error of 0.44 eV, against a bar of 0.40 and 0.38 for predicting no change", "work of separation": "an error in a change of 1.04 J/m², against a bar of 0.45 and 0.54 for predicting no change"}}, "warnings": ["Under this face, AlInAs₂'s ordered cell has planes with unlike shares of In and Al, where a random alloy's are alike. So its bare levels and the values belong to this ordering and ending, and needn't be the alloy's.", "The 4f electrons of Lu are held in the core, as for a trivalent atom, by pslibrary's PAW files with an added f projector that was set by agreement with VASP.", "AlInAs₂ is a small ordered cell, which stands for a crystal whose mixed atoms are usually disordered. Its gap and band edges may differ from a random one's by a few tenths of an eV.", "Nothing tests how far the two crystals would react in time, or whether this interface could be grown. Other faces, endings or oxygen contents can give very different values."], "caution": "Some of these results are doubtful; see the notes after them.", "substrate": {"formula": "AlInAs2", "space_group": "P-4m2", "lattice_lengths_A": [4.14, 4.14, 5.898], "face": "(001)", "cells_in_the_ending": 2, "outer_planes_before_relaxing": "In, As₂ at 1.6 Å, Al₂ at 2.9 Å", "on_the_relaxed_bare_face": "each element's outermost atom lies at a depth of 0.0 Å for In, 0.3 Å for As and 1.7 Å for Al", "hse06_gap_eV": 1.4, "r2scan_rvv10_gap_without_spin_orbit_coupling_eV": 1.22, "spin_orbit_coupling_included": true, "bare_ionisation_energy_eV": 4.91, "bare_electron_affinity_eV": 3.51}, "film": {"formula": "LuS", "space_group": "Fm-3m", "lattice_lengths_A": [5.339, 5.339, 5.339], "face": "(100)", "cells_in_the_ending": 1, "outer_planes_before_relaxing": "LuS, LuS at 2.7 Å", "on_the_relaxed_bare_face": "each element's outermost atom lies at a depth of 0.0 Å for S and 0.4 Å for Lu", "note": "The lattice lengths are the unstrained crystal's, and the bare levels the strained film's.", "bare_work_function_eV": 2.45}, "fit": "5 cells of LuS(100) on 4 of AlInAs₂(001), with [031] along [010], in 68.6 Å² and 114 atoms; the film is strained by −1.9% and −1.9% in the plane and +0.5% along its normal", "values": {"electron_barrier_eV": 0.36, "hole_barrier_eV": 1.03, "work_of_separation_J_per_m2": 1.2, "shortest_distance_across_A": 2.84, "interface_dipole_eV": -1.42}, "standard_errors": {}, "definitions": {"electron_barrier_eV": "The substrate's conduction edge less the Fermi level.", "hole_barrier_eV": "The Fermi level less the substrate's valence edge.", "work_of_separation_J_per_m2": "The energy to part the interface into two relaxed slabs, with the film still strained.", "shortest_distance_across_A": "The shortest distance between an atom of the substrate and one of the film.", "interface_dipole_eV": "How far joining raises the film's levels against the substrate's, from where a common vacuum level puts them."}, "search": ["the learned potential PET-MAD, with D3's dispersion, relaxed 32 placings, and has a work of separation of 1.15 J/m² for this one", "AlInAs₂(001) is made neutral by a partly filled outer plane, and ends, before relaxing and in 2 cells of its face, in In, As₂ at 1.6 Å, Al₂ at 2.9 Å", "LuS ends, before relaxing and in one cell of its face, in LuS, LuS at 2.7 Å", "AlInAs₂'s indices are on its ordered cell's axes, and its (001) is the (100) face of its parent zincblende"], "other_endings": [], "bonding": "shortest distance across 2.84 Å (Lu–As, the film's atom first); contacts within 1.17 times their covalent radii and 0.7 Å of both atoms' shortest: Lu–As 11.7 per nm² at 2.84–3.51 Å, Lu–In 5.8 per nm² at 2.97–3.23 Å, Lu–Al 1.5 per nm² at 3.52 Å", "structure": {"cell_A": [[0.0, 8.28, 0.0], [-8.28, 0.0, 0.0], [0.0, 0.0, 48.0]], "symbols": "In As As Al Al As As In In As As Al Al As As In In As As Al Al As As In In As As Al Al As As In In As As Al Al As As In In As As Al Al As As In In As As Al Al As As In In As As Al Al As As In Lu S Lu S Lu S Lu S Lu S Lu S Lu S Lu S Lu S Lu S Lu S Lu S Lu S Lu S Lu S Lu S Lu S Lu S Lu S Lu S Lu S Lu S Lu S Lu S Lu S", "substrate_atoms": 64, "positions_from_the_learned_potential_A": [[-0.0, 0.01, 6.67], [-8.28, 5.82, 6.87], [-0.0, 2.47, 6.87], [-6.21, 2.07, 8.3], [-6.21, 6.21, 8.3], [-6.19, 4.14, 9.67], [-2.09, 4.14, 9.67], [0.0, 0.0, 11.27], [0.0, 4.14, 11.27], [0.0, 6.21, 12.87], [0.0, 2.07, 12.87], [-6.21, 2.07, 14.22], [-6.21, 6.21, 14.22], [-6.21, 4.14, 15.56], [-2.07, 4.14, 15.56], [0.0, 0.0, 17.17], [0.0, 4.14, 17.17], [0.0, 6.21, 18.77], [0.0, 2.07, 18.77], [-6.21, 2.07, 20.11], [-6.21, 6.21, 20.11], [-6.21, 4.14, 21.46], [-2.07, 4.14, 21.46], [0.0, 0.0, 23.06], [0.0, 4.14, 23.06], [-0.14, 6.16, 24.63], [-8.16, 2.1, 24.74], [-6.01, 2.0, 26.15], [-6.36, 6.25, 25.95], [-5.81, 4.28, 27.25], [-2.34, 4.12, 27.49], [-8.14, 3.13, 27.78], [-4.14, 4.15, 6.67], [-4.14, 1.68, 6.87], [-4.14, 6.61, 6.87], [-2.07, 6.21, 8.3], [-2.07, 2.07, 8.3], [-2.05, 8.28, 9.67], [-6.23, 8.28, 9.67], [-4.14, 4.14, 11.27], [-4.14, 0.0, 11.27], [-4.14, 2.07, 12.87], [-4.14, 6.21, 12.87], [-2.07, 6.21, 14.22], [-2.07, 2.07, 14.22], [-2.07, 0.0, 15.56], [-6.21, 0.0, 15.56], [-4.14, 4.14, 17.17], [-4.14, 0.0, 17.17], [-4.14, 2.07, 18.77], [-4.14, 6.21, 18.77], [-2.07, 6.21, 20.11], [-2.07, 2.07, 20.11], [-2.07, 0.0, 21.46], [-6.21, 0.0, 21.46], [-4.14, 4.14, 23.06], [-4.14, 0.0, 23.06], [-4.06, 2.05, 24.63], [-4.2, 6.27, 24.7], [-2.15, 6.18, 26.1], [-2.04, 2.03, 26.02], [-1.76, 8.24, 27.48], [-7.25, 8.08, 27.38], [-4.54, 0.13, 27.66], [-1.33, 4.46, 40.97], [-7.12, 3.63, 41.33], [-7.13, 3.63, 38.48], [-1.33, 4.46, 38.41], [-1.33, 4.46, 35.77], [-7.13, 3.64, 35.77], [-7.12, 3.63, 33.12], [-1.34, 4.46, 33.02], [-1.37, 4.41, 30.26], [-7.01, 3.68, 30.49], [-6.3, 6.12, 40.97], [-3.81, 5.29, 41.33], [-3.82, 5.29, 38.48], [-6.3, 6.12, 38.41], [-6.3, 6.12, 35.77], [-3.82, 5.29, 35.77], [-3.83, 5.28, 33.11], [-6.3, 6.12, 33.05], [-6.27, 6.18, 29.35], [-3.9, 5.3, 30.41], [-7.95, 1.15, 40.97], [-5.47, 0.32, 41.33], [-5.47, 0.32, 38.48], [-7.96, 1.15, 38.41], [-7.96, 1.15, 35.77], [-5.47, 0.32, 35.77], [-5.47, 0.33, 33.12], [-7.96, 1.15, 32.97], [-7.97, 1.07, 29.94], [-5.47, 0.41, 30.46], [-4.64, 2.8, 40.97], [-2.16, 1.98, 41.33], [-2.16, 1.98, 38.48], [-4.64, 2.81, 38.41], [-4.64, 2.81, 35.77], [-2.16, 1.98, 35.77], [-2.17, 1.97, 33.13], [-4.65, 2.81, 33.06], [-4.58, 2.9, 29.35], [-2.23, 1.97, 30.47], [-2.99, 7.77, 40.97], [-0.5, 6.94, 41.33], [-0.5, 6.95, 38.48], [-2.99, 7.78, 38.41], [-2.99, 7.78, 35.77], [-0.5, 6.95, 35.77], [-0.49, 6.94, 33.12], [-2.99, 7.77, 32.99], [-2.94, 7.76, 30.13], [-0.42, 6.85, 30.43]], "relaxed_positions_A": [[-0.0, 0.01, 6.67], [-8.28, 5.82, 6.87], [-0.0, 2.47, 6.87], [-6.21, 2.07, 8.3], [-6.21, 6.21, 8.3], [-6.19, 4.14, 9.67], [-2.09, 4.14, 9.67], [0.0, 0.0, 11.27], [0.0, 4.14, 11.27], [0.0, 6.21, 12.87], [0.0, 2.07, 12.87], [-6.21, 2.07, 14.22], [-6.21, 6.21, 14.22], [-6.21, 4.14, 15.56], [-2.07, 4.14, 15.56], [0.0, 0.0, 17.17], [0.0, 4.14, 17.17], [0.0, 6.21, 18.77], [0.0, 2.07, 18.77], [-6.21, 2.07, 20.11], [-6.21, 6.21, 20.11], [-6.21, 4.14, 21.46], [-2.07, 4.14, 21.46], [0.0, 0.0, 23.06], [0.0, 4.14, 23.06], [-0.12, 6.17, 24.63], [-8.3, 2.09, 24.71], [-6.21, 2.05, 26.11], [-6.3, 6.22, 25.87], [-5.87, 4.3, 27.28], [-2.41, 4.14, 27.54], [-8.24, 3.22, 27.86], [-4.14, 4.15, 6.67], [-4.14, 1.68, 6.87], [-4.14, 6.61, 6.87], [-2.07, 6.21, 8.3], [-2.07, 2.07, 8.3], [-2.05, 8.28, 9.67], [-6.23, 8.28, 9.67], [-4.14, 4.14, 11.27], [-4.14, 0.0, 11.27], [-4.14, 2.07, 12.87], [-4.14, 6.21, 12.87], [-2.07, 6.21, 14.22], [-2.07, 2.07, 14.22], [-2.07, 0.0, 15.56], [-6.21, 0.0, 15.56], [-4.14, 4.14, 17.17], [-4.14, 0.0, 17.17], [-4.14, 2.07, 18.77], [-4.14, 6.21, 18.77], [-2.07, 6.21, 20.11], [-2.07, 2.07, 20.11], [-2.07, 0.0, 21.46], [-6.21, 0.0, 21.46], [-4.14, 4.14, 23.06], [-4.14, 0.0, 23.06], [-4.15, 2.04, 24.69], [-4.16, 6.24, 24.65], [-2.14, 6.15, 26.12], [-2.1, 2.01, 26.12], [-1.83, 8.16, 27.53], [-6.82, 8.1, 27.34], [-4.32, 0.66, 27.73], [-1.28, 4.51, 41.02], [-7.07, 3.68, 41.37], [-7.08, 3.69, 38.52], [-1.28, 4.52, 38.45], [-1.28, 4.52, 35.81], [-7.08, 3.69, 35.81], [-7.11, 3.7, 33.12], [-1.29, 4.51, 33.11], [-1.35, 4.51, 30.45], [-6.98, 3.73, 30.53], [-6.25, 6.17, 41.02], [-3.76, 5.34, 41.37], [-3.76, 5.34, 38.52], [-6.25, 6.17, 38.45], [-6.25, 6.17, 35.81], [-3.76, 5.34, 35.81], [-3.74, 5.36, 33.09], [-6.25, 6.18, 33.12], [-6.24, 6.22, 29.39], [-3.87, 5.43, 30.43], [-7.9, 1.2, 41.02], [-5.42, 0.37, 41.37], [-5.42, 0.37, 38.52], [-7.9, 1.2, 38.45], [-7.9, 1.2, 35.81], [-5.42, 0.38, 35.81], [-5.39, 0.37, 33.11], [-7.9, 1.19, 33.03], [-7.91, 1.14, 29.97], [-5.41, 0.43, 30.49], [-4.59, 2.86, 41.02], [-2.11, 2.03, 41.37], [-2.11, 2.03, 38.52], [-4.59, 2.86, 38.45], [-4.59, 2.86, 35.81], [-2.11, 2.03, 35.81], [-2.11, 2.03, 33.11], [-4.6, 2.87, 33.11], [-4.53, 3.05, 29.5], [-2.16, 2.06, 30.47], [-2.93, 7.82, 41.02], [-0.45, 7.0, 41.37], [-0.45, 7.0, 38.52], [-2.94, 7.83, 38.45], [-2.94, 7.83, 35.81], [-0.45, 7.0, 35.81], [-0.47, 6.97, 33.1], [-2.92, 7.83, 33.09], [-2.84, 7.85, 30.39], [-0.33, 6.92, 30.43]], "largest_force_eV_per_A": 0.058}, "notes_on_the_results": {"known_limit": "Against measurements of liquid metals on crystals with a gap, this method's works of separation did worse than predicting no change. They are those of ideal, clean faces, and can be many times the measured ones, above all on diamond, SiC and nitrides. Where our DFT code holds a lanthanide's 4f shell in the core, it uses pslibrary's PAW files with an added f projector. That projector was set by agreement with VASP, so a repeat in VASP isn't wholly independent. ", "warnings": ["AlInAs₂'s bare levels, and so the dipole, are those of its partly filled plane, and may be far from a real surface's. So may the line-up, where the crystals hardly bond.", "The joined cell has rearranged, moving an atom of In in AlInAs₂ by 1.4 Å, and another search could end elsewhere."]}, "run_times": ["structure search with the learned potential PET-MAD and D3 (114 atoms): 149 s on 16 vCPUs (Intel Xeon).", "r²SCAN+rVV10 potentials and edges of a bulk crystal in our DFT code (4 atoms): 4 s on 16 vCPUs (AMD EPYC).", "HSE06 band edges of a bulk crystal in our DFT code (4 atoms): 7 s on 16 vCPUs (AMD EPYC).", "r²SCAN+rVV10 relaxation of a slab in our DFT code, 2 runs (50 to 114 atoms): 70 to 1,398 s each on 16 vCPUs (AMD EPYC).", "r²SCAN+rVV10 single point of a slab in our DFT code, 2 runs (50 to 114 atoms): 72 to 1,155 s each on 16 vCPUs (AMD EPYC).", "r²SCAN+rVV10 relaxation of a slab in our DFT code (64 atoms): 101 s on 16 vCPUs (AMD EPYC).", "r²SCAN+rVV10 single point of a slab in our DFT code (64 atoms): 56 s on 16 vCPUs (AMD EPYC)."]}